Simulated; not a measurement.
{"formula": "Eu2TiF8", "space_group": "C2/m", "property": "Bader charges", "method": {"name": "r²SCAN, with Bader's analysis of the density", "program": "our DFT code", "known_error": "In our tests on over 100 crystals, our DFT code's and VASP's mean charges of an element differed by 0.01 e in the median, and by about 0.3 e at most, in perchlorates, where our DFT code's match a calculation with all the electrons."}, "notes": ["Sites are numbered by element in the order of the structure's list, and are given only where an element's atoms differ by 0.05 e or more.", "A Bader charge is not an oxidation state: in a salt it's usually smaller, and in an alloy it also counts how the atoms share the space.", "Our own script averages the atoms' charges, and gives any maximum of the density on a bond between two like atoms of a non-metal or metalloid to those atoms.", "Electrons between the atoms, as in an electride, count as an atom's unless the density has a maximum there.", "The remaining notes are on the crystal's structure and ground state.", "r²SCAN can make the volume of a compound of divalent Eu 5% too small.", "r²SCAN can give a metal moments that are too large, or that the real one lacks, and can choose the wrong order."], "caution": "The crystal's structure or ground state is in some doubt; see the notes after the results.", "values": {"mean_charges_e": {"Eu": 1.99, "Ti": 2.27, "F": -0.78}, "charges_of_unlike_sites_e": {"F1": -0.73, "F2": -0.82, "F3": -0.79}, "mean_basin_volumes_Å3": {"Eu": 16.3, "Ti": 7.7, "F": 15.1}}, "structure": {"cell": {"a": 9.879, "b": 7.436, "c": 4.658, "beta": 109.84}, "sites": [["Eu", "4i", 0.3313, 0, 0.6314], ["Ti", "2a", 0, 0, 0], ["F", "4i", 0.1196, 0, 0.7642], ["F", "4i", 0.4118, 0, 0.1915], ["F", "8j", 0.1335, 0.1828, 0.2627]], "relaxed_in": "r²SCAN", "starting_structure": "a guess, made by putting other elements into another crystal's structure, and relaxing or resizing it with learned potentials"}, "ground_state": {"method": "r²SCAN", "program": "our DFT code", "energy_above_hull_meV_per_atom": 0, "magnetic_order": "ferromagnetic", "kind_of_order_is_decided_in_this_method": false}, "notes_on_the_results": {"notes": ["The remaining notes are on the crystal's structure and ground state.", "The magnetic order is undecided, since the lowest states are too close to rank with confidence.", "The ground state's Fermi level lies less than 0.1 eV below a gap of about 0.8 eV, with 1 hole between them for every 11 atoms. r²SCAN puts europium's filled 4f states too high, which often closes a gap, and then makes its magnetic order unreliable. In that functional the crystal's electrons nearly fill whole bands, so the real one may well be a semiconductor."]}, "run_times": {"this_property": ["Our DFT code, r²SCAN single point with Bader charges (11 atoms, 600 k-points, spin-polarised): 58 s on 16 vCPUs (AMD EPYC)."]}}